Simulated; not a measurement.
{"property": "local vibrational modes of a defect", "host": "hexagonal La₂O₃", "formula": "La2O3", "defect": "Hf on a site of La paired with an interstitial O", "symbol": "Hf_La–O_i", "charge": "+1", "space_group_of_the_host": "P-3m1", "series": ["Local modes of an interstitial O paired with another defect, in hexagonal La₂O₃", "Local modes of Hf_La–O_i in hexagonal La₂O₃, by charge", "Local modes of Hf_La–O_i(+1) across hosts"], "method": "Every value is calculated by DFT, and not measured, in the plane-wave PAW program VASP 6.6.1, and is in the meta-GGA r²SCAN unless it's under another method's name. The cell has 70 sites, on the lattice of r²SCAN in our DFT code, with one mean-value k-point, a cutoff of 500 eV and the PAW files Hf_sv_GW, La_GW and O_GW_new. Its charge has a uniform background, and its forces no correction for that. Each run began with a rough one in PBEsol, from neutral atoms, whose mismatch in charge can set off a BRMIX warning there. The form and spin that it starts from were the lowest at this charge in HSE06, in a search of many sites, shapes and spins in our DFT code, on an earlier build, in which this charge is stable for some Fermi levels. That leaves out states whose carrier spreads into the host's bands. Such a search misses a lower form in about 4% of cases. r²SCAN relaxed that start, and moved the light atom (O#1) by ±0.02 Å along three axes. The other force constants began as the perfect supercell's in r²SCAN, with guessed springs for new bonds. Those that a local mode needs were then calculated, by further moves along it, until at least 95% of it lay along calculated moves. That analysis is by our own code. To compare methods, the screened hybrid HSE06 and the GGAs PBEsol and RPBE were each set to relax the defect in that cell, and to move it there along the highest of those modes, up to three (only the highest of a degenerate set), allowing for a small change in their shape. All keep that one lattice. Each method's own would change its values. There is no dispersion term, spin–orbit coupling, temperature or zero-point expansion of the lattice.", "lab_check": "For modes of heavier atoms, r²SCAN passed a check against 45 measured lines in semiconductors, with none in an oxide. It found no mode for one. Its harmonic values of the rest were 2.0% off on average and 9% at worst, and its changes between defects in one host were 8% off, with the right sign in 269 of the 270 that were over 3%. HSE06 was about 2% off, and PBEsol and RPBE 3 to 4% too low. Over both H and heavier atoms, 45 isotope shifts were 4.6% off. Most of the measured lines were read in abstracts, reviews and tables, and no mode in a gap of the host's bands was among them.", "known_error": "In 95 defects in oxides, nitrides and other crystals with wide gaps, a cell of about twice this size changed local modes by 0.5% on average and 2.6% at most, but for one that relaxed otherwise. A 2×2×2 k-mesh changed those of about 120 defects by 0.2% on average and 3% at most. Harder PAW files at 950 eV changed 115 defects' modes by 0.5% on average and 7% at most. Moving every atom changed three defects' by at most 0.2%. A mode near a band's edge can count as local in one cell and not in another, and one can be missed if it's weakly localised, above all in a gap, or if it lies mostly on a displaced neighbour. Under 1,000 cm⁻¹ HSE06's values, which come from its forces, are now and then rough. ", "definitions": "A local mode here lies outside the perfect crystal's phonon bands (over 1% above their top, or in a gap and 2.5% clear of them), and has at least 30% of its kinetic energy on the light atoms and their neighbours. The defect's other atoms may have modes of their own, which are given apart, and only where they were calculated and lie over 2% above the bands. The point group is that of the atoms within about 3 Å of the defect, to 0.05 Å. Modes that it makes degenerate are given as one, at their mean, since the cell's shape and its k-points can split them, and can lower the point group too. Wavenumbers are harmonic unless they're called anharmonic, and are for each element's commonest isotope. Whether a mode shows in infrared absorption or Raman scattering isn't calculated. A light atom's force constants and own wavenumbers are with every other atom held, along its three principal axes, and aren't lines of a spectrum. Its quartiles are those of the wavenumbers among which its kinetic energy along that axis is shared once all atoms move. Inside the host's bands these are rough, since they rest mostly on the perfect crystal's force constants, and are no sharp lines. A small v is a vacancy.", "structure_in_r²SCAN": {"shape": "One Hf lies 0.41 Å from a 7-fold site of La, with 6 O at 2.06 to 2.24 Å. One O lies 0.90 Å from a 6-fold site of O, with 1 O at 1.46 Å, 1 Hf at 2.24 Å and 3 La at 2.48 to 3.16 Å. Those two atoms are 2.24 Å apart.", "point_group": "C1", "atoms_Å": {"O#1": "0.000 0.000 0.000", "O#2": "-1.130 -0.411 -0.829", "Hf#3": "1.394 -1.141 1.339", "La#4": "-0.708 2.131 1.062", "La#5": "1.240 0.923 -2.014", "La#6": "-2.664 -1.351 1.025"}, "largest_force_left_eV/Å": 0.005}, "electrons_in_r²SCAN": {"net_spin_μB": 0, "least_gap_within_one_spin_at_the_k_point_eV": 4.26, "energies_of_other_net_spins_above_it_unrelaxed_eV": {"2 μB": 4.09}}, "top_of_the_host's_phonon_bands_in_r²SCAN": "552 cm⁻¹, from the force constants of a perfect cell of 120 sites. Those lack the long-range field of the longest longitudinal optical waves, which may lie higher, or in a gap. Without that field a gap among the optical bands can also close, and a mode in it then isn't listed.", "local_modes": [{"r²SCAN_wavenumber_cm⁻¹": 914, "degeneracy": 1, "lies": "66% above the host's phonon bands", "motion": "It mainly stretches O#2–O#1.", "shares_of_its_kinetic_energy": {"O#1": 0.52, "O#2": 0.48}, "moves_for_a_longest_of_1": {"O#1": "0.78 0.23 0.58", "O#2": "-0.74 -0.26 -0.55"}, "changes_of_bonds_with_those_moves": {"O#1–O#2": 1.96, "O#1–Hf#3": -0.72, "O#1–La#4": -0.23, "O#1–La#6": 0.57}, "direction_of_O#1's_move": "54° from the c axis", "isotopes_in_r²SCAN": [{"change": "¹⁸O in place of ¹⁶O at O#1", "wavenumber_cm⁻¹": 887, "shift_cm⁻¹": -26.6}, {"change": "¹⁸O in place of ¹⁶O at O#2", "wavenumber_cm⁻¹": 889, "shift_cm⁻¹": -24.5}], "by_method_cm⁻¹": {"r²SCAN": 914, "HSE06": 1005, "PBEsol": 882, "RPBE": 866}, "methods'_range_as_%_of_their_mean": 15.2}], "modes_above_the_bands_on_the_defect's_other_atoms": [{"r²SCAN_wavenumber_cm⁻¹": 630, "atom_with_the_largest_share": "O (27%), 2.4 Å from the nearest light atom, with Hf at 2.06 Å, La at 2.37 Å, La at 2.40 Å, O at 2.43 Å, La at 2.53 Å, O at 2.63 Å, O at 2.82 Å, O at 2.83 Å and O at 2.86 Å"}], "light_atoms_in_r²SCAN": [{"atom": "O#1", "neighbours_Å": {"O#2": 1.461, "Hf#3": 2.244, "La#4": 2.484, "La#5": 2.539, "La#6": 3.158}, "principal_axes": [{"axis": "-0.77 -0.21 -0.60", "force_constant_eV/Å²": 27.8, "own_wavenumber_cm⁻¹": 688, "quartiles_cm⁻¹": [280, 910, 910]}, {"axis": "0.04 -0.96 0.27", "force_constant_eV/Å²": 9.38, "own_wavenumber_cm⁻¹": 399, "quartiles_cm⁻¹": [380, 410, 440]}, {"axis": "-0.63 0.18 0.75", "force_constant_eV/Å²": 5.07, "own_wavenumber_cm⁻¹": 294, "quartiles_cm⁻¹": [280, 290, 300]}]}], "bonds_by_method_Å": {"O#1–O#2": {"r²SCAN": 1.461, "HSE06": 1.435, "PBEsol": 1.46, "RPBE": 1.473}}, "host_crystal": {"primitive_cell_Å": ["3.9352 0.0000 0.0000", "-1.9676 3.4080 0.0000", "0.0000 0.0000 6.1270"], "supercell_matrices": {"70 sites": [[2, -1, 0], [-1, -3, -1], [1, 3, -1]]}}, "run_times": ["r²SCAN relaxation, force constants and local modes, in VASP, in the small cell (71 atoms): 6,045 s on 16 vCPUs (AMD EPYC).", "HSE06 relaxation and displacements, in VASP, in the small cell (71 atoms): 6,181 s on 32 vCPUs (AMD EPYC).", "PBEsol relaxation and displacements, in VASP, in the small cell (71 atoms): 1,406 s on 16 vCPUs (Intel Xeon).", "RPBE relaxation and displacements, in VASP, in the small cell (71 atoms): 1,429 s on 16 vCPUs (AMD EPYC).", "r²SCAN single point at another spin, in VASP, in the small cell (71 atoms): 851 s on 16 vCPUs (AMD EPYC)."]}